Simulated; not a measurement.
{"material": "I4/mcm W₅Si₃(100) on P4₂/mnm MnF₂(100)", "family": "metals on semiconductors and insulators", "design": {"substrate": "MnF2", "film": "W5Si3", "fit": 1}, "method": "One abrupt interface between two stoichiometric slabs in vacuum, at 0 K, with the film strained to the substrate. Indices are on the axes of each space group's standard setting. Each crystal was relaxed beforehand in r²SCAN+rVV10 in VASP. The learned potential PET-MAD ranked its faces and endings, and with D3 chose the arrangement, and but for magnetic metals and some other magnets set the film's thinning and inner displacements and each slab's far face, which DFT holds as they are. r²SCAN+rVV10 in our DFT code (PAW, 480 eV, dipole correction) relaxed up to 6 Å on each side of the interface, and the same atoms of each slab alone, for up to three pairs of endings. The values are those of the pair with the highest work of separation less the cost of its two cuts, which is the potential's less what the bare slabs gain in DFT. Band edges are those of the unstrained bulk crystals in HSE06, plus any spin–orbit shift from r²SCAN in VASP, lined up by the atoms' potentials in each slab's middle, and followed to the interface along any field there.", "check_against_measurements": {"summary": "The barriers were compared with published measurements on 249 pairs, whatever face was measured and with a pair's two barriers related by its measured gap, and were 0.45 eV off for electrons and 0.53 for holes (root mean square), with the largest misses on wide gaps. Their differences between two substrates under one metal beat predicting none, though for electrons only narrowly without the gaps of over 5 eV, but those between two metals on one substrate didn't: they were 0.44 eV off against 0.38, though 70% of those measured at 0.2 eV or more had the right sign. The works were compared with those of 62 pairs, mostly from liquid drops on ceramics or glass and then raised by 28% (the median by which the solid metals' calculated surface energies exceed their liquids' measured surface tensions), and were 0.76 J/m² too high on average, most of all on nitrides, SiC and diamond, and their differences were worse than predicting none (1.04 against 0.54 J/m²). The dipole is unchecked. Where two metals' barriers were calculated to differ by 0.65 eV or more, the measured difference was typically a third of that, so a ranking of metals is the calculation's, and may not hold in real contacts. The 25 electron barriers that were calculated at 0.6 eV or less, with 1.5 eV or more for holes, were 0.5 eV too low on average. About a fifth of the library was added after this comparison: most of its magnets, ordered alloys and semimetals, every crystal of over 24 atoms, and those with Pr, Nd or a noble gas. Eleven electron barriers with those metals, seven of them Cr's, were then 0.77 eV off, or 0.43 without Cr on BN, which was 2.2 eV too low. Three more were stopped unfinished.", "properties": {"electron barrier": {"bar": "missed, with an error in a change of substrate of 0.63 eV, against a bar of 0.40 and 1.31 for predicting no change", "least_change_taken_as_resolved": "0.65 eV"}, "hole barrier": {"bar": "missed, with an error in a change of substrate of 0.80 eV, against a bar of 0.40 and 1.71 for predicting no change", "least_change_taken_as_resolved": "0.8 eV"}}, "failed": {"a barrier's change between two metals on one substrate": "an error of 0.44 eV, against a bar of 0.40 and 0.38 for predicting no change", "work of separation": "an error in a change of 1.04 J/m², against a bar of 0.45 and 0.54 for predicting no change"}}, "known_limit": "Against measurements of liquid metals on crystals with a gap, this method's works of separation did worse than predicting no change. They are those of ideal, clean faces, and can be many times the measured ones, above all on diamond, SiC and nitrides.", "warnings": ["HSE06 can miss a magnet's gap by over 1 eV. It makes those of iron(III)'s and chromium(III)'s oxides too wide, and those of manganese(II)'s compounds too narrow.", "Nothing tests how far the two crystals would react in time, or whether this interface could be grown. Other faces, endings or oxygen contents can give very different values."], "caution": "Some of these results are doubtful; see the notes after them.", "substrate": {"formula": "MnF2", "space_group": "P4_2/mnm", "lattice_lengths_A": [4.835, 4.835, 3.29], "face": "(100)", "cells_in_the_ending": 1, "outer_planes_before_relaxing": "F, Mn at 0.9 Å, F at 1.9 Å, F at 2.4 Å", "on_the_relaxed_bare_face": "each element's outermost atom lies at a depth of 0.0 Å for F and 0.9 Å for Mn", "space_group_note": "The group is that without the spins. The cell was relaxed in a magnetic order of lower symmetry.", "hse06_gap_eV": 4.82, "r2scan_rvv10_gap_without_spin_orbit_coupling_eV": 2.88, "spin_orbit_coupling_included": false, "bare_ionisation_energy_eV": 7.56, "bare_electron_affinity_eV": 2.74}, "film": {"formula": "W5Si3", "space_group": "I4/mcm", "lattice_lengths_A": [9.595, 9.595, 4.925], "face": "(100)", "cells_in_the_ending": 1, "outer_planes_before_relaxing": "W₂, Si₂ at 1.0 Å, W₂ at 1.9 Å, W₂Si₂ at 2.7 Å", "on_the_relaxed_bare_face": "each element's outermost atom lies at a depth of 0.0 Å for W and 0.5 Å for Si", "note": "The lattice lengths are the unstrained crystal's, and the bare levels the strained film's.", "bare_work_function_eV": 4.53}, "fit": "1 cell of W₅Si₃(100) on 3 of MnF₂(100), with [001] along [010], in 47.7 Å² and 120 atoms; the film is strained by +2.9% and −1.8% in the plane and −0.2% along its normal", "values": {"electron_barrier_eV": 2.34, "hole_barrier_eV": 2.48, "work_of_separation_J_per_m2": 0.94, "shortest_distance_across_A": 2.02, "interface_dipole_eV": -0.55}, "standard_errors": {}, "definitions": {"electron_barrier_eV": "The substrate's conduction edge less the Fermi level.", "hole_barrier_eV": "The Fermi level less the substrate's valence edge.", "work_of_separation_J_per_m2": "The energy to part the interface into two relaxed slabs, with the film still strained.", "shortest_distance_across_A": "The shortest distance between an atom of the substrate and one of the film.", "interface_dipole_eV": "How far joining raises the film's levels against the substrate's, from where a common vacuum level puts them."}, "search": ["the learned potential PET-MAD, with D3's dispersion, relaxed 32 placings, and has a work of separation of 0.98 J/m² for this one", "MnF₂ ends, before relaxing and in one cell of its face, in F, Mn at 0.9 Å, F at 1.9 Å, F at 2.4 Å", "W₅Si₃ ends, before relaxing and in one cell of its face, in W₂, Si₂ at 1.0 Å, W₂ at 1.9 Å, W₂Si₂ at 2.7 Å", "the potential has no spin, and was given Zn in place of Mn", "in the search, magnetic MnF₂ kept its bulk's structure throughout"], "other_endings": [], "bonding": "shortest distance across 2.02 Å (W–F, the film's atom first); contacts within 1.17 times their covalent radii and 0.7 Å of both atoms' shortest: W–F 4.2 per nm² at 2.02–2.09 Å, Si–Mn 2.1 per nm² at 2.83 Å", "magnetism": ["bulk MnF₂ is antiferromagnetic, with 4.6 µB on Mn, which came lowest from 7 collinear starts in VASP's r²SCAN before it was relaxed, by 15 meV for each magnetic atom; longer and non-collinear orders weren't tried, and the real crystal's may differ", "in our DFT code's spheres, which differ from VASP's, its magnetic atoms nearest the interface have 4.0 to 4.1 µB on Mn, against 4.1 µB on Mn at the bare face; inside the slab they have 4.2 µB on Mn", "MnF₂'s cells are counted as magnetic ones, and its slab's moments needn't cancel", "with spins started as in the bulk, the joined cell has −0.7 µB, and its parts 0.0"], "moments_of_the_structures_atoms_bohr_magnetons": [-0.07, -4.18, -0.02, 0.02, 4.2, 0.03, -0.03, -4.2, -0.03, 0.03, 4.2, 0.03, -0.03, -4.2, -0.03, 0.03, 4.2, 0.02, -0.01, -4.15, -0.01, 0.02, 4.0, 0.05, -0.07, -4.18, -0.02, 0.02, 4.2, 0.03, -0.03, -4.2, -0.03, 0.03, 4.2, 0.03, -0.03, -4.2, -0.03, 0.03, 4.2, 0.03, -0.03, -4.2, -0.03, 0.04, 4.08, 0.08, -0.07, -4.18, -0.02, 0.02, 4.2, 0.03, -0.03, -4.2, -0.03, 0.03, 4.2, 0.03, -0.03, -4.2, -0.03, 0.03, 4.2, 0.03, -0.03, -4.2, -0.03, 0.04, 4.02, 0.01, -0.06, -0.06, -0.0, -0.0, -0.01, -0.01, 0.0, 0.01, 0.0, 0.0, -0.0, -0.0, -0.0, -0.0, -0.0, -0.0, 0.01, 0.01, -0.0, -0.0, 0.0, -0.0, 0.0, 0.0, 0.0, 0.0, 0.0, 0.0, -0.0, -0.0, 0.0, 0.0, -0.0, -0.0, -0.0, -0.0, -0.01, -0.01, 0.0, -0.01, 0.0, 0.0, 0.01, 0.02, 0.01, -0.01, -0.03, 0.01], "structure": {"cell_A": [[0.0, 4.835, 0.0], [-9.869, 0.0, 0.0], [0.0, 0.0, 48.0]], "symbols": "F Mn F F Mn F F Mn F F Mn F F Mn F F Mn F F Mn F F Mn F F Mn F F Mn F F Mn F F Mn F F Mn F F Mn F F Mn F F Mn F F Mn F F Mn F F Mn F F Mn F F Mn F F Mn F F Mn F F Mn F W W Si Si W W W W Si Si W W Si Si W W W W Si Si W W W W Si Si W W Si Si W W W W Si Si W W W W Si Si W W Si Si W W", "substrate_atoms": 72, "positions_from_the_learned_potential_A": [[-6.58, 1.47, 6.62], [-4.93, 2.42, 7.56], [-6.58, 3.37, 8.51], [-4.93, 0.95, 9.03], [-6.58, 4.84, 9.98], [-4.93, 3.89, 10.93], [-6.58, 1.47, 11.45], [-4.93, 2.42, 12.4], [-6.58, 3.37, 13.35], [-4.93, 0.95, 13.87], [-6.58, 4.84, 14.82], [-4.93, 3.89, 15.77], [-6.58, 1.47, 16.29], [-4.93, 2.42, 17.23], [-6.58, 3.37, 18.18], [-4.93, 0.95, 18.7], [-6.58, 0.0, 19.65], [-4.93, 3.89, 20.6], [-6.58, 1.47, 21.12], [-4.93, 2.42, 22.07], [-6.58, 3.37, 23.02], [-4.93, 0.95, 23.54], [-6.58, 0.0, 24.49], [-4.93, 3.89, 25.44], [-3.29, 1.47, 6.62], [-1.64, 2.42, 7.56], [-3.29, 3.37, 8.51], [-1.64, 0.95, 9.03], [-3.29, 4.84, 9.98], [-1.64, 3.89, 10.93], [-3.29, 1.47, 11.45], [-1.64, 2.42, 12.4], [-3.29, 3.37, 13.35], [-1.64, 0.95, 13.87], [-3.29, 4.84, 14.82], [-1.64, 3.89, 15.77], [-3.29, 1.47, 16.29], [-1.64, 2.42, 17.23], [-3.29, 3.37, 18.18], [-1.64, 0.95, 18.7], [-3.29, 0.0, 19.65], [-1.64, 3.89, 20.6], [-3.29, 1.47, 21.12], [-1.64, 2.42, 22.07], [-3.29, 3.37, 23.02], [-1.64, 0.95, 23.54], [-3.29, 0.0, 24.49], [-1.64, 3.89, 25.44], [0.0, 1.47, 6.62], [-8.22, 2.42, 7.56], [0.0, 3.37, 8.51], [-8.22, 0.95, 9.03], [0.0, 4.84, 9.98], [-8.22, 3.89, 10.93], [0.0, 1.47, 11.45], [-8.22, 2.42, 12.4], [0.0, 3.37, 13.35], [-8.22, 0.95, 13.87], [0.0, 4.84, 14.82], [-8.22, 3.89, 15.77], [0.0, 1.47, 16.29], [-8.22, 2.42, 17.23], [0.0, 3.37, 18.18], [-8.22, 0.95, 18.7], [0.0, 0.0, 19.65], [-8.22, 3.89, 20.6], [0.0, 1.47, 21.12], [-8.22, 2.42, 22.07], [0.0, 3.37, 23.02], [-8.22, 0.95, 23.54], [0.0, 0.0, 24.49], [-8.22, 3.89, 25.44], [-7.19, 0.19, 41.38], [-5.89, 2.61, 41.38], [-8.35, 2.6, 40.76], [-4.74, 0.18, 40.76], [-3.88, 2.6, 39.73], [-9.2, 0.18, 39.73], [-6.54, 1.39, 39.0], [-6.54, 3.81, 39.0], [-1.61, 1.39, 39.35], [-1.61, 3.81, 39.35], [-9.29, 2.6, 38.39], [-3.79, 0.19, 38.39], [-4.86, 2.6, 37.42], [-8.23, 0.18, 37.42], [-2.3, 2.6, 37.0], [-0.92, 0.19, 37.0], [-5.77, 0.19, 36.43], [-7.32, 2.6, 36.43], [-3.27, 0.19, 35.92], [-9.82, 2.6, 35.92], [-8.75, 0.18, 35.02], [-4.34, 2.61, 35.02], [-1.61, 3.81, 34.31], [-1.6, 1.39, 34.3], [-6.54, 3.81, 34.3], [-6.55, 1.39, 34.31], [-4.34, 0.19, 33.59], [-8.75, 2.6, 33.59], [-9.83, 0.18, 32.68], [-3.26, 2.6, 32.68], [-7.33, 0.18, 32.18], [-5.76, 2.61, 32.18], [-0.93, 2.61, 31.61], [-2.29, 0.18, 31.61], [-8.25, 2.61, 31.2], [-4.84, 0.17, 31.2], [-3.76, 2.62, 30.21], [-9.32, 0.18, 30.21], [-6.55, 1.4, 29.7], [-6.55, 3.82, 29.66], [-1.6, 1.4, 29.27], [-1.6, 3.81, 29.2], [-9.16, 2.61, 28.88], [-3.89, 0.18, 28.89], [-4.87, 2.53, 27.93], [-8.24, 0.24, 27.92], [-5.83, 0.18, 27.15], [-7.27, 2.58, 27.09]], "relaxed_positions_A": [[-6.58, 1.47, 6.62], [-4.93, 2.42, 7.56], [-6.58, 3.37, 8.51], [-4.93, 0.95, 9.03], [-6.58, 4.84, 9.98], [-4.93, 3.89, 10.93], [-6.58, 1.47, 11.45], [-4.93, 2.42, 12.4], [-6.58, 3.37, 13.35], [-4.93, 0.95, 13.87], [-6.58, 4.84, 14.82], [-4.93, 3.89, 15.77], [-6.58, 1.47, 16.29], [-4.93, 2.42, 17.23], [-6.58, 3.37, 18.18], [-4.93, 0.95, 18.7], [-6.58, 0.0, 19.65], [-4.91, 3.8, 20.44], [-6.55, 1.29, 21.42], [-4.83, 2.55, 22.05], [-6.58, 3.62, 22.43], [-4.65, 1.13, 23.55], [-6.55, 0.38, 23.71], [-5.25, 3.76, 24.57], [-3.29, 1.47, 6.62], [-1.64, 2.42, 7.56], [-3.29, 3.37, 8.51], [-1.64, 0.95, 9.03], [-3.29, 4.84, 9.98], [-1.64, 3.89, 10.93], [-3.29, 1.47, 11.45], [-1.64, 2.42, 12.4], [-3.29, 3.37, 13.35], [-1.64, 0.95, 13.87], [-3.29, 4.84, 14.82], [-1.64, 3.89, 15.77], [-3.29, 1.47, 16.29], [-1.64, 2.42, 17.23], [-3.29, 3.37, 18.18], [-1.64, 0.95, 18.7], [-3.29, 0.0, 19.65], [-1.65, 3.87, 20.62], [-3.28, 1.46, 21.14], [-1.66, 2.35, 22.15], [-3.2, 3.55, 22.95], [-1.64, 0.99, 23.8], [-3.27, -0.07, 24.66], [-1.65, 3.8, 25.39], [0.0, 1.47, 6.62], [-8.22, 2.42, 7.56], [0.0, 3.37, 8.51], [-8.22, 0.95, 9.03], [0.0, 4.84, 9.98], [-8.22, 3.89, 10.93], [0.0, 1.47, 11.45], [-8.22, 2.42, 12.4], [0.0, 3.37, 13.35], [-8.22, 0.95, 13.87], [0.0, 4.84, 14.82], [-8.22, 3.89, 15.77], [0.0, 1.47, 16.29], [-8.22, 2.42, 17.23], [0.0, 3.37, 18.18], [-8.22, 0.95, 18.7], [0.0, 0.0, 19.65], [-8.25, 3.8, 20.5], [-0.03, 1.49, 21.1], [-8.31, 2.47, 22.1], [-0.08, 3.33, 23.07], [-8.51, 0.65, 23.28], [-0.02, -0.13, 24.67], [-7.76, 2.72, 24.48], [-7.35, -0.43, 40.61], [-6.06, 1.99, 40.61], [-8.51, 1.99, 39.99], [-4.9, -0.43, 39.98], [-4.05, 1.99, 38.96], [-9.37, -0.43, 38.96], [-6.71, 0.78, 38.23], [-6.7, 3.2, 38.23], [-1.77, 0.78, 38.58], [-1.77, 3.2, 38.57], [-9.46, 1.99, 37.62], [-3.95, -0.43, 37.62], [-5.02, 1.99, 36.64], [-8.39, -0.43, 36.65], [-2.46, 1.99, 36.22], [-1.08, -0.43, 36.23], [-5.93, -0.43, 35.65], [-7.48, 1.99, 35.66], [-3.43, -0.42, 35.15], [-9.98, 1.98, 35.15], [-8.91, -0.43, 34.25], [-4.5, 1.99, 34.24], [-1.77, 3.19, 33.53], [-1.77, 0.78, 33.53], [-6.71, 3.2, 33.53], [-6.71, 0.78, 33.53], [-4.5, -0.42, 32.82], [-8.91, 1.98, 32.82], [-9.99, -0.44, 31.92], [-3.42, 1.99, 31.92], [-7.5, -0.44, 31.39], [-5.92, 1.99, 31.38], [-1.07, 1.99, 30.86], [-2.47, -0.43, 30.86], [-8.4, 1.98, 30.41], [-5.02, -0.43, 30.41], [-3.94, 2.0, 29.45], [-9.45, -0.45, 29.44], [-6.71, 0.78, 28.87], [-6.72, 3.2, 28.82], [-1.75, 0.78, 28.51], [-1.76, 3.2, 28.51], [-9.32, 1.99, 28.08], [-4.04, -0.43, 28.11], [-4.99, 1.95, 27.13], [-8.45, -0.39, 27.09], [-5.96, -0.44, 26.42], [-7.4, 1.94, 26.31]], "largest_force_eV_per_A": 0.267}, "notes_on_the_results": {"warnings": ["The joined cell has rearranged, moving an atom of F in MnF₂ by 1.6 Å, and another search could end elsewhere.", "Relaxation hadn't settled in the joined cell (0.27 eV/Å)."]}, "run_times": ["structure search with the learned potential PET-MAD and D3 (120 atoms): 588 s on 16 vCPUs (AMD EPYC).", "r²SCAN+rVV10 potentials and edges of a bulk crystal in our DFT code (6 atoms): 6 s on 16 vCPUs (AMD EPYC).", "HSE06 band edges of a bulk crystal in our DFT code (6 atoms): 20 s on 16 vCPUs (Intel Xeon).", "r²SCAN+rVV10 relaxation of a slab in our DFT code, 2 runs (120 atoms): 4,348 to 5,601 s each on 16 vCPUs (AMD EPYC).", "r²SCAN+rVV10 relaxation of a slab in our DFT code, 3 runs (48 to 120 atoms): 69 to 3,663 s each on 16 vCPUs (AMD EPYC, Intel Xeon).", "r²SCAN+rVV10 single point of a slab in our DFT code (120 atoms): 2,479 s on 60 vCPUs (Intel Xeon).", "r²SCAN+rVV10 single point of a slab in our DFT code, 2 runs (48 to 72 atoms): 67 to 142 s each on 16 vCPUs (AMD EPYC, Intel Xeon)."]}